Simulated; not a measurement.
{"series": "Competing phases: a (001) superlattice of rock-salt MgO and another oxide, with 2 and 2 planes of cations in turn, stress-free", "what_changes": "that oxide", "about": "These values are gathered from the members' own records, and the series may have further members that aren't given here. A pair of members is compared in the methods that have both. The methods disagree on it if two put it in opposite orders, each by more than any stated margin, and it's otherwise too close to tell if one is within that margin. Signs are counted likewise. A percentage is null where the mean size is within the margin. Agreement between methods doesn't show that they're right.", "quantities": [{"quantity": "its energy over the compounds into which it could split, in meV per formula unit", "methods_and_checks": ["DFT in VASP at 0 K, in small ordered cells, from structures that the learned potential PET-MAD proposed. Each functional has its own relaxations, but for HSE06, which is on the r²SCAN+rVV10 structures. For such cells it has no check against measurements."], "members": [{"member": "BeO", "note": "It has no value, as its own record explains."}, {"member": "CaO", "r²SCAN+rVV10": 237.4, "PBEsol": 194.4, "LDA": 206.1, "HSE06": 228.3}, {"member": "ZnO", "r²SCAN+rVV10": 75.1, "PBEsol": 107.1, "LDA": 103.0, "HSE06": 132.8}], "agreement": {"margin": 1.5, "all methods": {"on_each_member's_sign": {"agree": 2, "disagree": 0}, "on_each_pair's_order": {"agree": 1, "disagree": 0}}, "PBEsol against r²SCAN+rVV10": {"on_each_member's_sign": {"agree": 2, "disagree": 0}, "on_each_pair's_order": {"agree": 1, "disagree": 0}, "mean_difference": -5.5, "mean_absolute_difference_as_percent_of_the_mean_size": 24.0, "mean_absolute_difference_in_changes_between_members_as_percent_of_their_mean_size": 46.2}, "LDA against r²SCAN+rVV10": {"on_each_member's_sign": {"agree": 2, "disagree": 0}, "on_each_pair's_order": {"agree": 1, "disagree": 0}, "mean_difference": -1.7, "mean_absolute_difference_as_percent_of_the_mean_size": 18.9, "mean_absolute_difference_in_changes_between_members_as_percent_of_their_mean_size": 36.5}, "HSE06 against r²SCAN+rVV10": {"on_each_member's_sign": {"agree": 2, "disagree": 0}, "on_each_pair's_order": {"agree": 1, "disagree": 0}, "mean_difference": 24.3, "mean_absolute_difference_as_percent_of_the_mean_size": 21.4, "mean_absolute_difference_in_changes_between_members_as_percent_of_their_mean_size": 41.2}}}]}